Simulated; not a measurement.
{"material": "Pm-3m LaCd(110) on Cmc2₁ Sr₂Nb₂O₇(010)", "family": "metals on semiconductors and insulators", "design": {"substrate": "Sr2Nb2O7", "film": "LaCd", "fit": 1}, "method": "One abrupt interface between two stoichiometric slabs in vacuum, at 0 K, with the film strained to the substrate. Indices are on the axes of each space group's standard setting. Each crystal was relaxed beforehand in r²SCAN+rVV10 in VASP. The learned potential PET-MAD ranked its faces and endings, and with D3 chose the arrangement, and but for magnetic metals and some other magnets set the film's thinning and inner displacements and each slab's far face, which DFT holds as they are. r²SCAN+rVV10 in our DFT code (PAW, 480 eV, dipole correction) relaxed up to 6 Å on each side of the interface, and the same atoms of each slab alone, for up to three pairs of endings. The values are those of the pair with the highest work of separation less the cost of its two cuts, which is the potential's less what the bare slabs gain in DFT. Band edges are those of the unstrained bulk crystals in HSE06, plus any spin–orbit shift from r²SCAN in VASP, lined up by the atoms' potentials in each slab's middle, and followed to the interface along any field there.", "check_against_measurements": {"summary": "The barriers were compared with published measurements on 249 pairs, whatever face was measured and with a pair's two barriers related by its measured gap, and were 0.45 eV off for electrons and 0.53 for holes (root mean square), with the largest misses on wide gaps. Their differences between two substrates under one metal beat predicting none, though for electrons only narrowly without the gaps of over 5 eV, but those between two metals on one substrate didn't: they were 0.44 eV off against 0.38, though 70% of those measured at 0.2 eV or more had the right sign. The works were compared with those of 62 pairs, mostly from liquid drops on ceramics or glass and then raised by 28% (the median by which the solid metals' calculated surface energies exceed their liquids' measured surface tensions), and were 0.76 J/m² too high on average, most of all on nitrides, SiC and diamond, and their differences were worse than predicting none (1.04 against 0.54 J/m²). The dipole is unchecked. Where two metals' barriers were calculated to differ by 0.65 eV or more, the measured difference was typically a third of that, so a ranking of metals is the calculation's, and may not hold in real contacts. The 25 electron barriers that were calculated at 0.6 eV or less, with 1.5 eV or more for holes, were 0.5 eV too low on average. About a fifth of the library was added after this comparison: most of its magnets, ordered alloys and semimetals, every crystal of over 24 atoms, and those with Pr, Nd or a noble gas. Eleven electron barriers with those metals, seven of them Cr's, were then 0.77 eV off, or 0.43 without Cr on BN, which was 2.2 eV too low. Three more were stopped unfinished.", "properties": {"electron barrier": {"bar": "missed, with an error in a change of substrate of 0.63 eV, against a bar of 0.40 and 1.31 for predicting no change", "least_change_taken_as_resolved": "0.65 eV"}, "hole barrier": {"bar": "missed, with an error in a change of substrate of 0.80 eV, against a bar of 0.40 and 1.71 for predicting no change", "least_change_taken_as_resolved": "0.8 eV"}}, "failed": {"a barrier's change between two metals on one substrate": "an error of 0.44 eV, against a bar of 0.40 and 0.38 for predicting no change", "work of separation": "an error in a change of 1.04 J/m², against a bar of 0.45 and 0.54 for predicting no change"}}, "known_limit": "Against measurements of liquid metals on crystals with a gap, this method's works of separation did worse than predicting no change. They are those of ideal, clean faces, and can be many times the measured ones, above all on diamond, SiC and nitrides. Our DFT code often warns that a k-mesh, which is shifted off Γ, lacks the crystal's symmetry. For 107 bulk crystals with that warning, the HSE06 gaps were within 0.1 eV of VASP's. Its effect on the slabs is untested.", "warnings": ["Nothing tests how far the two crystals would react in time, or whether this interface could be grown. Other faces, endings or oxygen contents can give very different values."], "caution": "Some of these results are doubtful; see the notes after them.", "substrate": {"formula": "Sr2Nb2O7", "space_group": "Cmc2_1", "lattice_lengths_A": [3.961, 26.652, 5.713], "face": "(010)", "cells_in_the_ending": 1, "outer_planes_before_relaxing": "SrO, O at 0.4 Å, Nb at 1.4 Å, O at 1.7 Å", "on_the_relaxed_bare_face": "each element's outermost atom lies at a depth of 0.0 Å for O, 0.7 Å for Sr and 1.3 Å for Nb", "hse06_gap_eV": 4.05, "r2scan_rvv10_gap_without_spin_orbit_coupling_eV": 3.18, "spin_orbit_coupling_included": true, "bare_ionisation_energy_eV": 7.7, "bare_electron_affinity_eV": 3.65}, "film": {"formula": "LaCd", "space_group": "Pm-3m", "lattice_lengths_A": [3.905, 3.905, 3.905], "face": "(110)", "cells_in_the_ending": 1, "outer_planes_before_relaxing": "LaCd, LaCd at 2.8 Å", "on_the_relaxed_bare_face": "each element's outermost atom lies at a depth of 0.0 Å for Cd and 0.0 Å for La", "note": "The lattice lengths are the unstrained crystal's, and the bare levels the strained film's.", "bare_work_function_eV": 3.29}, "fit": "1 cell of LaCd(110) on 1 of Sr₂Nb₂O₇(010), with [001] along [100], in 22.6 Å² and 54 atoms; the film is strained by +3.5% and +1.4% in the plane and −2.1% along its normal", "values": {"electron_barrier_eV": -0.11, "hole_barrier_eV": 4.16, "work_of_separation_J_per_m2": 1.49, "shortest_distance_across_A": 2.31, "interface_dipole_eV": -0.25}, "standard_errors": {"electron_barrier_eV": 0.2, "hole_barrier_eV": 0.2, "interface_dipole_eV": 0.2}, "definitions": {"electron_barrier_eV": "The substrate's conduction edge less the Fermi level.", "hole_barrier_eV": "The Fermi level less the substrate's valence edge.", "work_of_separation_J_per_m2": "The energy to part the interface into two relaxed slabs, with the film still strained.", "shortest_distance_across_A": "The shortest distance between an atom of the substrate and one of the film.", "interface_dipole_eV": "How far joining raises the film's levels against the substrate's, from where a common vacuum level puts them.", "standard_errors": "Rough allowances for tied endings, a field in a slab, charge in r²SCAN's bands or a semimetal's gap on the k-mesh. They aren't statistical, and leave out the method's own error."}, "search": ["the learned potential PET-MAD, with D3's dispersion, relaxed 32 placings, and has a work of separation of 1.64 J/m² for this one", "Sr₂Nb₂O₇ ends, before relaxing and in one cell of its face, in SrO, O at 0.4 Å, Nb at 1.4 Å, O at 1.7 Å", "LaCd ends, before relaxing and in one cell of its face, in LaCd, LaCd at 2.8 Å"], "other_endings": [], "bonding": "shortest distance across 2.31 Å (La–O, the film's atom first); contacts within 1.17 times their covalent radii and 0.7 Å of both atoms' shortest: La–O 8.8 per nm² at 2.31–2.40 Å, Cd–Sr 4.4 per nm² at 3.54 Å", "structure": {"cell_A": [[3.961, 0.0, 0.0], [0.0, 5.713, 0.0], [0.0, 0.0, 51.2]], "symbols": "O Sr O Nb O O O Nb Sr O O O O Sr Nb O O O Nb O Sr O O Sr O Nb O O O Nb Sr O O O O Sr Nb O O O Nb O Sr O La Cd La Cd La Cd La Cd La Cd", "substrate_atoms": 44, "positions_from_the_learned_potential_A": [[0.0, 1.04, 6.75], [1.98, 2.41, 7.44], [0.0, 3.89, 7.13], [0.0, 5.46, 8.02], [1.98, 5.67, 8.4], [0.0, 1.75, 9.43], [0.0, 4.61, 9.97], [0.01, 2.88, 10.88], [1.99, 0.02, 11.04], [1.98, 2.99, 11.12], [0.0, 1.42, 12.22], [0.0, 4.28, 12.64], [1.98, 0.14, 13.74], [1.98, 2.87, 13.81], [0.0, 0.01, 13.99], [0.0, 1.74, 14.9], [0.0, 4.56, 15.41], [1.98, 2.88, 16.46], [0.0, 2.69, 16.76], [0.0, 1.18, 17.77], [1.98, 5.35, 17.93], [3.96, 3.9, 18.18], [1.98, 1.04, 20.02], [0.0, 2.5, 20.26], [1.98, 4.04, 20.42], [1.98, 5.55, 21.43], [0.0, 0.03, 21.73], [1.98, 1.7, 22.78], [1.98, 4.6, 23.29], [1.98, 2.86, 24.21], [3.96, 0.02, 24.38], [0.0, 3.0, 24.46], [1.98, 1.42, 25.55], [1.98, 4.28, 25.97], [3.96, 0.16, 27.11], [3.96, 2.94, 27.08], [1.98, 0.09, 27.22], [1.98, 1.81, 28.26], [1.98, 4.68, 28.78], [0.0, 3.01, 29.76], [1.99, 2.91, 29.95], [1.98, 1.45, 31.18], [0.0, 5.59, 30.68], [1.98, 4.11, 31.47], [1.98, 2.71, 44.45], [0.01, 5.57, 44.41], [1.99, 5.57, 41.78], [0.0, 2.71, 41.87], [1.98, 2.71, 39.13], [0.0, 5.57, 39.13], [1.98, 5.58, 36.57], [0.01, 2.74, 36.18], [1.98, 2.69, 33.32], [0.0, 5.61, 34.12]], "relaxed_positions_A": [[0.0, 1.04, 6.75], [1.98, 2.41, 7.44], [0.0, 3.89, 7.13], [0.0, 5.46, 8.02], [1.98, 5.67, 8.4], [0.0, 1.75, 9.43], [0.0, 4.61, 9.97], [0.01, 2.88, 10.88], [1.99, 0.02, 11.04], [1.98, 2.99, 11.12], [0.0, 1.42, 12.22], [0.0, 4.28, 12.64], [1.98, 0.14, 13.74], [1.98, 2.87, 13.81], [0.0, 0.01, 13.99], [0.0, 1.74, 14.9], [0.0, 4.56, 15.41], [1.98, 2.88, 16.46], [0.0, 2.69, 16.76], [0.0, 1.18, 17.77], [1.98, 5.35, 17.93], [3.96, 3.9, 18.18], [1.98, 1.04, 20.02], [0.0, 2.5, 20.26], [1.98, 4.04, 20.42], [1.98, 5.55, 21.43], [0.0, 0.03, 21.73], [1.98, 1.7, 22.78], [1.98, 4.6, 23.29], [1.98, 2.86, 24.21], [3.96, 0.02, 24.38], [0.0, 3.0, 24.46], [1.98, 1.42, 25.55], [1.98, 4.28, 25.97], [3.96, 0.1, 27.15], [3.96, 2.93, 27.08], [1.98, 0.09, 27.21], [1.98, 1.81, 28.24], [1.98, 4.67, 28.83], [0.0, 2.91, 29.76], [1.98, 2.92, 29.95], [1.98, 1.44, 31.21], [0.0, 5.63, 30.57], [1.98, 4.11, 31.48], [1.98, 2.75, 44.55], [0.01, 5.61, 44.51], [1.99, 5.61, 41.88], [0.0, 2.76, 41.96], [1.98, 2.75, 39.22], [0.0, 5.61, 39.22], [1.98, 5.65, 36.62], [0.0, 2.81, 36.29], [1.98, 2.66, 33.28], [0.0, 5.53, 34.1]], "largest_force_eV_per_A": 0.029}, "notes_on_the_results": {"warnings": ["The Fermi level has reached r²SCAN's own conduction band, whose carriers hold it back, so the barriers are less sure. The edges are read just behind the relaxed atoms.", "A negative barrier's size isn't reliable, since the edges were corrected after the charge had settled, and the k-mesh misses the band's extremum. It means that there is little or no barrier, and that the other is about the gap."]}, "run_times": ["structure search with the learned potential PET-MAD and D3 (54 atoms): 138 s on 16 vCPUs (AMD EPYC).", "r²SCAN+rVV10 potentials and edges of a bulk crystal in our DFT code (22 atoms): 8 s on 16 vCPUs (AMD EPYC).", "HSE06 band edges of a bulk crystal in our DFT code (22 atoms): 18 s on 60 vCPUs (AMD EPYC).", "r²SCAN+rVV10 relaxation of a slab in our DFT code, 2 runs (44 to 54 atoms): 40 to 136 s each on 16 vCPUs (AMD EPYC).", "r²SCAN+rVV10 single point of a slab in our DFT code, 2 runs (44 to 54 atoms): 83 to 131 s each on 16 vCPUs (AMD EPYC).", "r²SCAN+rVV10 relaxation of a slab in our DFT code (10 atoms): 42 s on 16 vCPUs (AMD EPYC).", "r²SCAN+rVV10 single point of a slab in our DFT code (10 atoms): 46 s on 16 vCPUs (AMD EPYC)."]}